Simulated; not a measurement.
{"film": "amorphous In–Zn oxide (In:Zn = 1:2)", "defect": "one added F", "series": "Added F atoms in amorphous In–Zn oxide (In:Zn = 1:2), from site to site", "method": "Plane-wave PAW DFT in our DFT code, at the one k-point (¼, ¼, ¼) and at the film's own fixed lattice. r²SCAN found the structures, with the middle of a smooth cutoff at 330 eV in the searches and then at 540 eV. HSE06, DD-PBE0 and HISS are single points at those structures, at 510 eV. DD-PBE0 has 1/ε∞ = 0.249 of exact exchange, by the film's calculated ε∞, and HISS is a double range-separated hybrid. An even number of electrons was relaxed without spin, and then tested for a lower magnetic state in r²SCAN, but not in the hybrids. \"HSE06, relaxed\" is no single point, but has each structure converged again in HSE06. At each charge DFT relaxed starting structures about the site. Where a first round of those gave a form of the wanted sort, with an even number of electrons, a learned potential proposed more. The lowest form of that sort was taken, which needn't be the lowest in the cell. Where hops were searched, it then settled, step by step, into any lower minimum that it reaches with its charge kept, either over less than 0.2 eV or, if that minimum is no hop away, by a way no higher than its lowest hop. The film wasn't annealed about it. Only the ion F⁻ was searched, between the film's atoms or in the place of an O that it pushes out. The first starts lay within about 3.5 Å of the chosen O, and were followed wherever they relaxed to. A hop moves the defect by over 1.5 Å, or changes which anions are bonded to each other. It keeps its charge all the way, and in r²SCAN has a barrier back of at least 0.15 eV. Ways on which the charge leaves for a band weren't aimed at, and don't count. A move of under 2.5 Å counts only if the ion both loses a metal and gains one. Changing places with an O was hardly searched. A hop may only cross the void that it's in, and leaving that can take several times as much, so the lowest doesn't show how mobile it is. A hop's barrier is r²SCAN's highest saddle over the start, with no zero-point energy or correction for images. Where it has several, those within 0.1 eV of that one were tested too, and some lower ones, as where its prefactor is large. Its rate adds the waiting time over any of them that lengthens the wait by a quarter or more in some method. An untested one may still be the slowest. A rate is along that one way, and counts no time in any minimum but the start. A hop's end may fall further. A single hop may be undone, so these aren't the activation energies of diffusion. Climbing-image nudged elastic bands (NEBs) ran towards the likeliest neighbouring minima. A saddle was sought at each hump, and any that converged was relaxed down both sides, until saddles, or NEBs with no hump, joined the two ends, or a few rounds had run. The lowest hops found are given, with each sort of end in turn. Rates are from harmonic transition-state theory with quantum modes and no thermal expansion, times Skodje and Truhlar's tunnelling factor for a parabolic barrier. A prefactor is one saddle's rate divided by exp(−barrier/kT), so it includes the zero-point energy, which the barrier leaves out. Every method's rate has r²SCAN's prefactor, in which any other mode within 15 cm⁻¹ of zero counts as 15. The modes are the whole cell's, at the lower cutoff. Structures and charges are r²SCAN's. A way that was still unjoined after a few rounds of NEBs was dropped, unless those put it under every joined hop, in which case more were run. In, Ga and Zn count as bonded to O, F or N within 2.65, 2.35 and 2.5 Å, and to Cl within 0.35 more. Two anions are bonded within 2.1 Å, or 2.3 with Cl. A metal's count of O leaves out an added O₂. Its bond to O is broken or made if it passes that length by 0.15 Å on both sides.", "film's_making": "The film is modelled by 7 cubic, periodic and stoichiometric cells of 156 atoms, with no surface and no hydrogen of their own. A learned potential cooled each from a melt, at 10 K/ps from 1,900 to 700 K, at no pressure. 1 more of this film's cells was dropped for beginning to crystallise. r²SCAN relaxed the cells to zero pressure, though a cube keeps a shear stress of about 1 GPa, and aged them: it put a vacancy (neutral, and +2) or a proton at each O, or a hydride beside each metal atom, relaxed, undid that and relaxed again, and kept any form that was over 0.04 eV lower with no O–O or metal–metal bond. A wider search can still find lower ones. A sputtered or ALD film isn't made so, and its structure may differ.", "known_errors": "At 14 sites of seven such defects in two compositions, r²SCAN's search was repeated with about twice the starts and paths. Two, of F and Cl in an O's place, found lower starts and hadn't ended. Of the others' 14 lowest barriers, eight stayed within 0.05 eV, and six fell, by 3 to 23%, so a lower hop is often missed. Converged again in cells four times as large, in r²SCAN at the lower cutoff, 13 barriers moved by 0.06 eV (root mean square; 4% of their mean), and one of them by about 20%. Another, which moves 26 atoms, didn't converge there. At the same structures, 94 r²SCAN barriers, none of them O₂'s, differed in VASP by 0.05 eV (root mean square; 4% of their mean), and the oxide ion's by 9%. Against the RPA at the same structures, 131 barriers of F, Cl, N₂ and the oxide ion differed by 8% in r²SCAN, 4% in HSE06, 5% in DD-PBE0 and 14% in HISS (root mean squares, over their mean of 1.3 eV). These defects' prefactors weren't tested, and nor was the harmonic approximation.", "lab_check": "We know of no measured barrier or rate that is surely this defect's, so these values are unchecked.", "cell": {"atoms": "In24 Zn48 O84", "side_Å": 12.46, "film's_density_g/cm³": 6.17}, "site": "cell 1, site 154, an O that was chosen at random, apart from its cell's others, though its defect then led to a lower form of the cell", "charges": [{"charge": "−1", "start": {"it_is": "a fluoride ion", "its_anions": [{"atom": "F", "its_metals_(and_how_many_O_each_has)": "Zn at 2.00 Å (3 O), Zn at 2.31 Å (4 O), Zn at 2.38 Å (4 O)", "Bader_charge_e": -0.81}]}, "search": "21 relaxations at neighbouring places, 16 NEBs and 15 saddles, some of which may be the same", "hops": [{"hop": "F moves to another place", "its_move_Å": 3.07, "its_metals": {"kept": "Zn", "lost": "Zn2", "gained": "InZn2"}, "saddles_on_the_way": 1, "film's_change": {"furthest_move": "F by 3.07 Å", "move_over_0.5_Å": "1 F"}, "saddle": {"its_unstable_mode_moves_most": "F", "its_anions": [{"atom": "F", "its_metals_(and_how_many_O_each_has)": "Zn at 1.96 Å (3 O), Zn at 2.02 Å (4 O), In at 2.40 Å (5 O)", "Bader_charge_e": -0.81}], "atoms_within_3.5_Å_of_the_moving_F_xyz": "F 0.00 0.00 0.00; Zn -0.53 1.18 1.47; Zn 1.19 -1.07 -1.23; In -2.16 -0.71 -0.76; O -0.56 -1.93 -1.36; O 0.62 2.41 0.54; O -2.32 0.54 1.07; O 2.16 0.68 -1.82; Zn 2.38 1.76 -0.24; O 2.42 -1.93 0.05; O -0.39 -2.67 1.99; O -0.18 0.63 3.31; Zn -0.63 3.25 -0.75; Zn 1.58 -2.57 1.73", "imaginary_wavenumber_cm⁻¹": 101}, "end": {"it_is": "a fluoride ion", "its_anions": [{"atom": "F", "its_metals_(and_how_many_O_each_has)": "Zn at 2.20 Å (3 O), In at 2.21 Å (5 O), Zn at 2.41 Å (4 O), Zn at 2.43 Å (4 O)", "Bader_charge_e": -0.81}]}, "end_over_the_start_eV": {"r²SCAN": 0.19, "HSE06": 0.22, "DD-PBE0": 0.22, "HISS": 0.16, "HSE06, relaxed": 0.22}, "barrier_eV": {"r²SCAN": 0.67, "HSE06": 0.68, "DD-PBE0": 0.67, "HISS": 0.62, "HSE06, relaxed": 0.68}, "barrier's_range_across_methods": {"eV": 0.05, "percent_of_their_mean": 8}, "zero-point_change_eV": 0.04, "rates": {"100 °C": {"prefactor_THz": 0.25, "log10_of_the_rate_per_second": {"r²SCAN": 2.4, "HSE06": 2.3, "DD-PBE0": 2.3, "HISS": 3.0, "HSE06, relaxed": 2.3}, "range_in_decades": 0.7}, "250 °C": {"prefactor_THz": 0.3, "log10_of_the_rate_per_second": {"r²SCAN": 5.1, "HSE06": 5.0, "DD-PBE0": 5.0, "HISS": 5.5, "HSE06, relaxed": 5.0}, "range_in_decades": 0.5}, "400 °C": {"prefactor_THz": 0.32, "log10_of_the_rate_per_second": {"r²SCAN": 6.5, "HSE06": 6.4, "DD-PBE0": 6.5, "HISS": 6.8, "HSE06, relaxed": 6.4}, "range_in_decades": 0.4}}}, {"hop": "F moves to another place", "its_move_Å": 1.83, "its_metals": {"kept": "Zn2", "lost": "Zn", "gained": "In"}, "saddles_on_the_way": 1, "film's_change": {"furthest_move": "O by 2.25 Å", "move_over_0.5_Å": "2 O, 1 F and 1 Zn", "bonds_broken": "1 In–O and 1 Zn–O", "bonds_made": "1 In–O and 3 Zn–O"}, "saddle": {"its_unstable_mode_moves_most": "O", "its_anions": [{"atom": "F", "its_metals_(and_how_many_O_each_has)": "Zn at 2.05 Å (3 O), Zn at 2.15 Å (3 O), Zn at 2.34 Å (4 O)", "Bader_charge_e": -0.82}], "moving_O's_metals": "Zn at 1.91 Å (3 O), Zn at 1.97 Å (4 O), Zn at 2.18 Å (5 O)", "atoms_within_3.5_Å_of_the_moving_O_xyz": "O 0.00 0.00 0.00; Zn -0.30 -0.21 1.88; Zn -0.47 1.88 -0.35; Zn 1.22 -1.73 -0.53; In -2.09 -1.65 -0.29; F 1.84 -0.41 2.00; Zn 2.68 0.54 0.39; O 2.47 -0.39 -1.27; O -2.21 -0.61 1.64; O -0.38 -2.78 -0.63; O -1.78 1.53 -1.85; Zn -0.52 0.69 -2.94; O -1.88 2.35 0.86; Zn -3.13 0.89 0.73", "imaginary_wavenumber_cm⁻¹": 86}, "end": {"it_is": "a fluoride ion", "its_anions": [{"atom": "F", "its_metals_(and_how_many_O_each_has)": "Zn at 1.98 Å (4 O), Zn at 2.09 Å (3 O), In at 2.32 Å (4 O)", "Bader_charge_e": -0.81}]}, "end_over_the_start_eV": {"r²SCAN": 0.97, "HSE06": 1.05, "DD-PBE0": 1.05, "HISS": 1.12, "HSE06, relaxed": 1.04}, "barrier_eV": {"r²SCAN": 1.16, "HSE06": 1.25, "DD-PBE0": 1.25, "HISS": 1.37, "HSE06, relaxed": 1.25}, "barrier's_range_across_methods": {"eV": 0.21, "percent_of_their_mean": 17}, "zero-point_change_eV": -0.03, "rates": {"100 °C": {"prefactor_THz": 41.0, "log10_of_the_rate_per_second": {"r²SCAN": -2.1, "HSE06": -3.2, "DD-PBE0": -3.3, "HISS": -5.0, "HSE06, relaxed": -3.2}, "range_in_decades": 2.9}, "250 °C": {"prefactor_THz": 38.0, "log10_of_the_rate_per_second": {"r²SCAN": 2.4, "HSE06": 1.6, "DD-PBE0": 1.6, "HISS": 0.3, "HSE06, relaxed": 1.6}, "range_in_decades": 2.0}, "400 °C": {"prefactor_THz": 37.0, "log10_of_the_rate_per_second": {"r²SCAN": 4.9, "HSE06": 4.2, "DD-PBE0": 4.2, "HISS": 3.3, "HSE06, relaxed": 4.2}, "range_in_decades": 1.6}}}], "barriers_of_the_other_hops_that_were_found,_in_r²SCAN_at_the_lower_cutoff_eV": [1.95, 2.17]}], "note_on_the_runs": "A run of rough relaxations has up to four, with the time of all and the steps of the longest.", "run_times": ["rough r²SCAN relaxations of a search, in our DFT code, 24 runs (157 atoms): 81 to 1,267 s each on 4 vCPUs (AMD EPYC, AMD EPYC 9755, Intel Xeon).", "rough r²SCAN bands, with their saddles and descents, in our DFT code, 81 runs (157 atoms): 137 to 6,034 s each on 4 vCPUs (AMD EPYC, AMD EPYC 9755, Intel Xeon).", "r²SCAN saddle search and single point, in our DFT code, 2 runs (157 atoms): 163 to 345 s each on 8 vCPUs (AMD EPYC, AMD EPYC 9755).", "single points in HSE06, DD-PBE0, HISS, with the search for lower states, in our DFT code, 4 runs (157 atoms): 40 to 65 s each on one H100.", "HSE06 saddle search and single point, in our DFT code, 2 runs (157 atoms): 29 to 34 s each on one H100.", "r²SCAN relaxation and single point, in our DFT code, 2 runs (157 atoms): 130 to 272 s each on 8 vCPUs (AMD EPYC, AMD EPYC 9755).", "HSE06 relaxation and single point, in our DFT code, 2 runs (157 atoms): 23 to 30 s each on one H100.", "the whole cell's rough r²SCAN force constants, by finite differences, in our DFT code, 3 runs (157 atoms): 162 to 176 s each on one H100."]}